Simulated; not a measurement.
{"series": "Ordered monolayers: R = 1H,1H,2H,2H-perfluorodecyl; α-quartz SiO₂(0001) with 9.7 geminal silanols per nm²; 2.44 molecules per nm²", "what_changes": "the head", "about": "These values are gathered from the members' own records, and the series may have further members that aren't given here. A pair of members is compared in the methods that have both. The methods disagree on it if two put it in opposite orders, each by more than any stated margin, and it's otherwise too close to tell if one is within that margin. Signs are counted likewise. A percentage is null where the mean size is within the margin. Agreement between methods doesn't show that they're right.", "quantities": [{"quantity": "the energy of the equation, per molecule, in eV", "methods_and_checks": ["Plane-wave PAW DFT in VASP 6.6.1, at 0 K with no vibrations. rev-vdW-DF2 relaxed the structures, and r²SCAN+rVV10, optB88-vdW and BEEF-vdW are single points on those. These calculations missed our marks against measured monolayers, as their changes of work function are off by 69 to 87%, mostly too negative, and their energies are unchecked. A second, harder search of 55 random layers found a packing over 0.1 eV lower for 3 of them, by up to 0.3 eV (16%). It moved their changes of work function, which depend strongly on the packing, by about 0.14 eV (12%) on average, and by up to 1.6 eV."], "members": [{"member": "O–H* + R–Si(OH)₃ → O–Si(OH)₂R* + H₂O", "rev-vdW-DF2": -0.99, "r²SCAN+rVV10": -1.26, "optB88-vdW": -1.61, "BEEF-vdW": -0.94}, {"member": "O–H* + R–SiMe₂(NMe₂) → O–SiMe₂R* + HNMe₂", "rev-vdW-DF2": -1.03, "r²SCAN+rVV10": -1.23, "optB88-vdW": -1.61, "BEEF-vdW": -1.2}], "agreement": {"margin": 0.1, "all methods": {"on_each_member's_sign": {"agree": 2, "disagree": 0}, "on_each_pair's_order": {"agree": 0, "disagree": 0, "too_close_to_tell": 1}}, "r²SCAN+rVV10 against rev-vdW-DF2": {"on_each_member's_sign": {"agree": 2, "disagree": 0}, "on_each_pair's_order": {"agree": 0, "disagree": 0, "too_close_to_tell": 1}, "mean_difference": -0.235, "mean_absolute_difference_as_percent_of_the_mean_size": 23.3, "mean_absolute_difference_in_changes_between_members_as_percent_of_their_mean_size": null}, "optB88-vdW against rev-vdW-DF2": {"on_each_member's_sign": {"agree": 2, "disagree": 0}, "on_each_pair's_order": {"agree": 0, "disagree": 0, "too_close_to_tell": 1}, "mean_difference": -0.6, "mean_absolute_difference_as_percent_of_the_mean_size": 59.4, "mean_absolute_difference_in_changes_between_members_as_percent_of_their_mean_size": null}, "BEEF-vdW against rev-vdW-DF2": {"on_each_member's_sign": {"agree": 2, "disagree": 0}, "on_each_pair's_order": {"agree": 0, "disagree": 0, "too_close_to_tell": 1}, "mean_difference": -0.06, "mean_absolute_difference_as_percent_of_the_mean_size": 10.9, "mean_absolute_difference_in_changes_between_members_as_percent_of_their_mean_size": null}}}, {"quantity": "the change of work function, in eV", "methods_and_checks": ["Plane-wave PAW DFT in VASP 6.6.1, at 0 K with no vibrations. rev-vdW-DF2 relaxed the structures, and r²SCAN+rVV10, optB88-vdW and BEEF-vdW are single points on those. These calculations missed our marks against measured monolayers, as their changes of work function are off by 69 to 87%, mostly too negative, and their energies are unchecked. A second, harder search of 55 random layers found a packing over 0.1 eV lower for 3 of them, by up to 0.3 eV (16%). It moved their changes of work function, which depend strongly on the packing, by about 0.14 eV (12%) on average, and by up to 1.6 eV."], "members": [{"member": "O–H* + R–Si(OH)₃ → O–Si(OH)₂R* + H₂O", "rev-vdW-DF2": 0.87, "r²SCAN+rVV10": 0.9, "optB88-vdW": 0.88, "BEEF-vdW": 0.87}, {"member": "O–H* + R–SiMe₂(NMe₂) → O–SiMe₂R* + HNMe₂", "rev-vdW-DF2": -0.16, "r²SCAN+rVV10": -0.14, "optB88-vdW": -0.15, "BEEF-vdW": -0.14}], "agreement": {"margin": 0.3, "all methods": {"on_each_member's_sign": {"agree": 1, "disagree": 0, "too_close_to_tell": 1}, "on_each_pair's_order": {"agree": 1, "disagree": 0}}, "r²SCAN+rVV10 against rev-vdW-DF2": {"on_each_member's_sign": {"agree": 1, "disagree": 0, "too_close_to_tell": 1}, "on_each_pair's_order": {"agree": 1, "disagree": 0}, "mean_difference": 0.025, "mean_absolute_difference_as_percent_of_the_mean_size": 4.9, "mean_absolute_difference_in_changes_between_members_as_percent_of_their_mean_size": 1.0}, "optB88-vdW against rev-vdW-DF2": {"on_each_member's_sign": {"agree": 1, "disagree": 0, "too_close_to_tell": 1}, "on_each_pair's_order": {"agree": 1, "disagree": 0}, "mean_difference": 0.01, "mean_absolute_difference_as_percent_of_the_mean_size": 1.9, "mean_absolute_difference_in_changes_between_members_as_percent_of_their_mean_size": 0.0}, "BEEF-vdW against rev-vdW-DF2": {"on_each_member's_sign": {"agree": 1, "disagree": 0, "too_close_to_tell": 1}, "on_each_pair's_order": {"agree": 1, "disagree": 0}, "mean_difference": 0.01, "mean_absolute_difference_as_percent_of_the_mean_size": 1.9, "mean_absolute_difference_in_changes_between_members_as_percent_of_their_mean_size": 1.9}}}]}